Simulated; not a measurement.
{"property": "how strain changes a point defect's energies", "host": "monoclinic HfO2", "formula": "HfO2", "defect": "C on a site of O paired with F on a site of O", "symbol": "C_O–F_O", "method": "Plane-wave PAW DFT, in a supercell of 144 sites with one k-point away from Γ, Gaussian smearing of 0.01 eV and no symmetry, at 0 K and without vibrations, dispersion or spin–orbit coupling. Each charge starts from its own lowest site, structure and spin, which a search of many sites, rebonded shapes and random moves had found in r²SCAN and HSE06, without strain and with an older build. HSE06 relaxed the atoms to 0.005 eV/Å without strain, and to 0.01 at each strain of the series. DD-r²SCAN and r²SCAN each moved the atoms again, without strain. Each method has its own lattice and elastic constants, and its cutoff's middle is 510 eV in HSE06, 570 eV in DD-r²SCAN and 570 eV in r²SCAN. DD-r²SCAN is a dielectric-dependent global hybrid on r²SCAN, whose 22.0% of exact exchange is the inverse of r²SCAN's optical permittivity. Each relaxed cell was searched for lower electronic states, with an open shell's net spin held. A strained one starts from the unstrained structure and magnetic order, so another form may come lower under strain. Dipoles come from the stress less the perfect supercell's, averaged over the defect's own symmetry. Charged formation energies have Kumagai and Oba's correction, with r²SCAN's static permittivity and its slope in the strain. Their dipoles take the band edge's own slope, in place of the program's estimated offset.", "known_error": "Against measurements, and as a share of their mean size, HSE06 missed the volumes of 12 dopants in Si, Ge, GaAs and diamond by 20% on average, the pressure shifts of 16 levels in Si, Ge, GaAs and InP by 19%, and the traceless dipoles of 6 defects in Si and diamond by 26%, with every clear sign right. Most of those levels' shifts are largely the band's own. No other host was checked, and so no oxide or nitride.", "definitions": "Strain and stress are positive in tension. The conventional cell's a lies along x and its b in the plane of x and y, and tensors are listed as xx, yy, zz, yz, xz and xy. The elastic dipole is minus the formation energy's slope in the strain, with the atoms' chemical potentials fixed. The relaxation volume is that energy's slope in the pressure, where 1 Å³ is 6.24 meV/GPa. It's the crystal's change of volume at a fixed number of sites. An atom's listed neighbours are only its nearest, and may leave out bonds that are over about a tenth longer. A charged defect's values depend on where its electrons go, and have the Fermi level tied to the valence band's top unless they name the conduction band. Where a strain splits either edge, dipoles and slopes take its mean, while the series takes the highest valence state and the lowest conduction one. Under biaxial strain the crystal is a film on the named plane with a free face, and under uniaxial stress a bar along the named direction with free sides, both by linear elasticity. The values hold only for the printed form and its copies under the host's symmetry. Any form on an unlike site or along an unlike bond wasn't strained, though it can lie close in energy and have slopes of the other sign.", "notes": ["At the charge +4: In the search this pair lay above its separated parts at every Fermi level, so it isn't bound, and would last only while they can't move.", "By the search it can also take the charge +5 and +7, at which it wasn't strained.", "All the methods share a supercell and k-point that needn't have the host's symmetry. Where an unpaired electron has nearly equal orbitals to choose from, that can pick one or turn the dipole.", "In HSE06 the correction for the charge's images gives +3 Å³ of the relaxation volume of the charge +4, which is less sure for that."], "host_crystal": {"space_group": "P2_1/c", "a_b_c_Å": {"HSE06": [5.127, 5.174, 5.302], "DD-r²SCAN": [5.102, 5.164, 5.274], "r²SCAN": [5.113, 5.182, 5.295]}, "β_in_HSE06_degrees": 99.6, "volume_per_atom_Å3": {"HSE06": 11.56, "DD-r²SCAN": 11.42, "r²SCAN": 11.53}, "bulk_modulus_GPa": {"HSE06": 209, "DD-r²SCAN": 202, "r²SCAN": 195}, "elastic_constants_in_HSE06_GPa": {"C11": 358, "C12": 180, "C13": 107, "C15": 45, "C22": 421, "C23": 174, "C25": -9, "C33": 305, "C35": 2, "C44": 97, "C46": -11, "C55": 101, "C66": 141}, "band_gap_eV": {"HSE06": 5.72, "DD-r²SCAN": 6.59, "r²SCAN": 4.59}, "gap_under_pressure_meV_per_GPa": {"HSE06": 0.4, "DD-r²SCAN": 7.8, "r²SCAN": 5.4}, "dipole_to_add_per_unit_charge_for_the_conduction_band_in_HSE06_eV": [0.9, 1.7, -2.1, 0.0, -2.7, 0.0]}, "states": [{"charge": 4, "net_spin_μB": 1, "structure_in_HSE06": {"point_group_within_0.04_Å": "1", "in_words": "One F has 2 Hf at 2.16 to 2.20 Å, 1 Hf at 2.35 Å and 1 O at 2.52 Å, and lies 0.21 Å from a site of O, which in the perfect crystal has 3 neighbours at a mean 2.08 Å. One C lies between the sites, with 2 O at 1.38 to 1.39 Å and 1 Hf at 2.33 Å. A site of O, which in the perfect crystal has 3 neighbours at a mean 2.08 Å, is empty, with 3 Hf at 2.17 to 2.23 Å from its middle. The host's other largest moves are O by 0.94 Å and O by 0.85 Å. The largest moments, in μB, are 0.42 on C, 0.12 on O, 0.12 on Hf and 0.11 on O.", "nearest_atoms_Å": ["F 0.13 1.89 0.75", "C 0.20 -1.37 -0.57", "O 0.36 -2.54 0.15", "O 0.15 -1.51 -1.94", "Hf 1.61 0.51 -0.01", "Hf -1.60 3.22 0.47", "Hf -1.13 0.28 -2.13", "Hf -1.74 -2.03 0.52", "Hf 1.02 2.78 2.73", "O 2.47 1.63 1.65"]}, "Bader_charges_and_volumes_in_HSE06": "F -0.82 e and 12.1 Å³; C +0.50 e and 8.7 Å³; the perfect host's Hf +2.77 e and 9.8 Å³; the perfect host's O -1.39 e and 12.5 Å³", "elastic_dipole_eV": {"HSE06": [-0.1, 10.1, 4.5, 5.0, 5.4, -2.5], "DD-r²SCAN": [-2.3, 9.9, -0.1, 4.9, 6.1, -2.3], "r²SCAN": [-1.0, 9.8, 1.1, 4.6, 5.6, -2.3]}, "relaxation_volume_Å3": {"HSE06": 1.8, "DD-r²SCAN": -1.6, "r²SCAN": -0.4}, "relaxation_volume_with_the_Fermi_level_at_the_conduction_band_Å3": {"HSE06": 2.1, "DD-r²SCAN": 3.4, "r²SCAN": 3.0}, "slopes_of_the_formation_energy": {"meV_per_%_of_biaxial_strain": {"(0 0 1)": {"HSE06": -39, "DD-r²SCAN": -59, "r²SCAN": -61}}, "meV_per_%_of_strain_under_uniaxial_stress": {"[1 0 0]": {"HSE06": 71, "DD-r²SCAN": 95, "r²SCAN": 78}}}}, {"charge": 2, "net_spin_μB": 1, "structure_in_HSE06": {"point_group_within_0.04_Å": "1", "in_words": "One F has 3 Hf at 2.15 to 2.25 Å and 2 O at 2.48 to 2.50 Å, and lies 0.24 Å from a site of O, which in the perfect crystal has 3 neighbours at a mean 2.08 Å. One C has 1 O at 1.45 Å and 2 Hf at 2.18 to 2.20 Å, and lies 0.96 Å from a site of O, which in the perfect crystal has 3 neighbours at a mean 2.08 Å. The host's other largest moves are O by 0.55 Å. The largest moments, in μB, are 0.57 on C and 0.10 on O.", "nearest_atoms_Å": ["F 0.33 1.33 -0.04", "C -0.31 -1.33 -0.01", "O -0.48 -1.96 1.29", "Hf -1.57 2.31 -0.24", "Hf -1.60 -3.07 -0.26", "Hf 1.60 -0.43 -0.62", "Hf 1.01 1.86 2.02", "O 2.50 0.68 0.97", "O -0.73 2.88 1.62"]}, "Bader_charges_and_volumes_in_HSE06": "F -0.81 e and 10.9 Å³; C -0.56 e and 13.5 Å³", "elastic_dipole_eV": {"HSE06": [3.8, 7.3, 3.6, 2.4, 4.2, -0.8], "DD-r²SCAN": [3.4, 7.5, 2.7, 2.5, 4.4, -0.8], "r²SCAN": [3.5, 7.5, 3.0, 2.4, 4.2, -0.9]}, "relaxation_volume_Å3": {"HSE06": 2.6, "DD-r²SCAN": 1.7, "r²SCAN": 2.1}, "relaxation_volume_with_the_Fermi_level_at_the_conduction_band_Å3": {"HSE06": 2.7, "DD-r²SCAN": 4.2, "r²SCAN": 3.8}, "slopes_of_the_formation_energy": {"meV_per_%_of_biaxial_strain": {"(0 0 1)": {"HSE06": -63, "DD-r²SCAN": -70, "r²SCAN": -69}}, "meV_per_%_of_strain_under_uniaxial_stress": {"[1 0 0]": {"HSE06": 15, "DD-r²SCAN": 21, "r²SCAN": 18}}}}, {"charge": -1, "net_spin_μB": 0, "structure_in_HSE06": {"point_group_within_0.1_Å": "1", "in_words": "One C has 4 Hf at 2.10 to 2.14 Å, and lies on a site of O, which in the perfect crystal has 4 neighbours at a mean 2.20 Å. One F has 3 Hf at 2.08 to 2.35 Å, and lies 0.24 Å from a site of O, which in the perfect crystal has 3 neighbours at a mean 2.08 Å.", "nearest_atoms_Å": ["C 1.21 0.19 0.44", "F -1.22 -0.17 -0.43", "Hf -2.84 -1.44 -0.70", "Hf -0.19 -0.93 1.54", "Hf 1.93 1.61 1.86", "Hf 2.33 -1.27 -0.64", "Hf 0.30 1.29 -1.15"]}, "Bader_charges_and_volumes_in_HSE06": "C -1.99 e and 15.3 Å³; F -0.82 e and 11.3 Å³", "elastic_dipole_eV": {"HSE06": [12.3, 6.2, 6.5, -0.6, -1.1, 1.4], "DD-r²SCAN": [13.7, 6.3, 8.9, -0.5, -1.5, 1.4], "r²SCAN": [12.8, 6.0, 7.8, -0.5, -1.3, 1.3]}, "relaxation_volume_Å3": {"HSE06": 6.9, "DD-r²SCAN": 8.8, "r²SCAN": 8.3}, "relaxation_volume_with_the_Fermi_level_at_the_conduction_band_Å3": {"HSE06": 6.9, "DD-r²SCAN": 7.6, "r²SCAN": 7.4}, "slopes_of_the_formation_energy": {"meV_per_%_of_biaxial_strain": {"(0 0 1)": {"HSE06": -128, "DD-r²SCAN": -119, "r²SCAN": -117}}, "meV_per_%_of_strain_under_uniaxial_stress": {"[1 0 0]": {"HSE06": -96, "DD-r²SCAN": -113, "r²SCAN": -104}}}}], "levels": [{"transition": "(+4/+2)", "above_the_valence_band_eV": {"HSE06": 2.59, "DD-r²SCAN": 2.96, "r²SCAN": 1.76}, "growth_of_its_distance_from_the_valence_band_meV_per_GPa": {"HSE06": 2, "DD-r²SCAN": 10, "r²SCAN": 8}, "growth_of_its_distance_from_the_conduction_band_meV_per_GPa": {"HSE06": -2, "DD-r²SCAN": -2, "r²SCAN": -2}}, {"transition": "(+2/-1)", "notes": ["These charges' lowest forms are different centres, on unlike sites, along unlike axes or with their parts exchanged. So this level and its shifts hold only if the defect can move from one to the other."], "above_the_valence_band_eV": {"HSE06": 2.74, "DD-r²SCAN": 3.22, "r²SCAN": 1.96}, "growth_of_its_distance_from_the_valence_band_meV_per_GPa": {"HSE06": 9, "DD-r²SCAN": 15, "r²SCAN": 13}, "growth_of_its_distance_from_the_conduction_band_meV_per_GPa": {"HSE06": -9, "DD-r²SCAN": -7, "r²SCAN": -7}}], "agreement_of_the_methods": "Each of the defect's volumes and slopes has 3 methods. Of the 15 that aren't close to zero, they differ on the sign of 1 (the volume of the charge +4), and their range is a median 28% of the largest size. They agree on the order of the charges' volumes.", "series_in_HSE06": {"hydrostatic_pressure": {"volume_change_%": [-1.5, 0.0, 1.5], "pressure_GPa": [3.05, 0.0, -3.16], "band_gap_eV": [5.732, 5.718, 5.723], "charge_+4": {"change_in_formation_energy_meV": [7, 0, -78], "the_same_at_the_conduction_band_meV": [62, 0, -60], "mean_distance_from_F_to_its_3_nearest_Hf_Å": [2.227, 2.237, 2.247], "mean_distance_from_C_to_its_2_nearest_O_Å": [1.383, 1.384, 1.384]}, "charge_+2": {"change_in_formation_energy_meV": [44, 0, -62], "the_same_at_the_conduction_band_meV": [71, 0, -52], "mean_distance_from_F_to_its_3_nearest_Hf_Å": [2.203, 2.208, 2.214], "mean_distance_from_C_to_its_1_nearest_O_Å": [1.444, 1.446, 1.449]}, "charge_-1": {"change_in_formation_energy_meV": [153, 0, -123], "mean_distance_from_C_to_its_4_nearest_Hf_Å": [2.119, 2.13, 2.141], "mean_distance_from_F_to_its_2_nearest_Hf_Å": [2.14, 2.153, 2.167]}, "(+4/+2)_above_the_valence_band_eV": [2.611, 2.593, 2.601], "(+2/-1)_between_different_centres_above_the_valence_band_eV": [2.774, 2.738, 2.717]}, "biaxial_strain_on_(0 0 1)": {"strain_%": [-2.0, -1.0, 0.0, 1.0, 2.0], "stress_GPa": [-8.91, -4.41, 0.0, 4.24, 8.28], "volume_change_per_unit_strain": 1.08, "band_gap_eV": [5.882, 5.782, 5.718, 5.67, 5.63], "rise_of_the_valence_top_beyond_its_mean_slope_meV": [-37, -8, 0, -7, -28], "charge_+4": {"change_in_formation_energy_meV": [-92, 1, 0, -83, -239], "the_same_at_the_conduction_band_meV": [563, 256, 0, -276, -592], "mean_distance_from_F_to_its_3_nearest_Hf_Å": [2.222, 2.229, 2.237, 2.245, 2.253], "mean_distance_from_C_to_its_2_nearest_O_Å": [1.379, 1.382, 1.384, 1.385, 1.385]}, "charge_+2": {"change_in_formation_energy_meV": [42, 44, 0, -82, -201], "the_same_at_the_conduction_band_meV": [369, 172, 0, -179, -377], "mean_distance_from_F_to_its_3_nearest_Hf_Å": [2.185, 2.196, 2.208, 2.22, 2.234], "mean_distance_from_C_to_its_1_nearest_O_Å": [1.44, 1.444, 1.446, 1.449, 1.451]}, "charge_-1": {"change_in_formation_energy_meV": [282, 134, 0, -123, -237], "mean_distance_from_C_to_its_4_nearest_Hf_Å": [2.119, 2.124, 2.13, 2.136, 2.142], "mean_distance_from_F_to_its_2_nearest_Hf_Å": [2.121, 2.135, 2.153, 2.175, 2.199]}, "(+4/+2)_above_the_valence_band_eV": [2.659, 2.614, 2.593, 2.593, 2.612], "(+2/-1)_between_different_centres_above_the_valence_band_eV": [2.818, 2.767, 2.738, 2.724, 2.725]}, "uniaxial_stress_along_[1 0 0]": {"strain_%": [-1.0, 0.0, 1.0], "stress_GPa": [-2.48, 0.0, 2.59], "volume_change_per_unit_strain": 0.49, "band_gap_eV": [5.737, 5.718, 5.7], "charge_+4": {"change_in_formation_energy_meV": [-75, 0, 56], "the_same_at_the_conduction_band_meV": [0, 0, -17], "mean_distance_from_F_to_its_3_nearest_Hf_Å": [2.234, 2.237, 2.241], "mean_distance_from_C_to_its_2_nearest_O_Å": [1.383, 1.384, 1.384]}, "charge_+2": {"change_in_formation_energy_meV": [-16, 0, 8], "the_same_at_the_conduction_band_meV": [21, 0, -29], "mean_distance_from_F_to_its_3_nearest_Hf_Å": [2.208, 2.208, 2.209], "mean_distance_from_C_to_its_1_nearest_O_Å": [1.444, 1.446, 1.448]}, "charge_-1": {"change_in_formation_energy_meV": [98, 0, -94], "mean_distance_from_C_to_its_4_nearest_Hf_Å": [2.128, 2.13, 2.132], "mean_distance_from_F_to_its_2_nearest_Hf_Å": [2.143, 2.153, 2.163]}, "(+4/+2)_above_the_valence_band_eV": [2.622, 2.593, 2.568], "(+2/-1)_between_different_centres_above_the_valence_band_eV": [2.776, 2.738, 2.704]}}, "run_times": ["HSE06 relaxation and search for lower states of the perfect supercell, in the DFT code (144 atoms): 42 s on one H200.", "HSE06 relaxation and search for lower states, in the DFT code, 3 runs (144 atoms): 42 to 50 s each on one H200.", "HSE06 relaxations and searches for lower states under strain of the perfect supercell, in the DFT code, 2 runs (144 atoms): 76 to 92 s each on one H200.", "HSE06 relaxations and searches for lower states under strain of the perfect supercell, in the DFT code (144 atoms): 138 s on one H100.", "HSE06 relaxations and searches for lower states under strain, in the DFT code, 3 runs (144 atoms): 269 to 281 s each on one H200.", "DD-r²SCAN relaxation and search for lower states of the perfect supercell, in the DFT code (144 atoms): 56 s on one H200.", "DD-r²SCAN relaxation and search for lower states, in the DFT code, 3 runs (144 atoms): 54 to 73 s each on one H200.", "r²SCAN relaxation and search for lower states of the perfect supercell, in the DFT code (144 atoms): 178 s on 16 vCPUs (AMD EPYC).", "r²SCAN relaxation and search for lower states, in the DFT code, 3 runs (144 atoms): 224 to 292 s each on 16 vCPUs (AMD EPYC, Intel Xeon)."]}